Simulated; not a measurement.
{"material": "P-3m1 Mg₃Sb₂(10-11) on P6₃/mmc BN(0001)", "family": "junctions of semiconductors and insulators", "design": {"substrate": "BN", "film": "Mg3Sb2", "fit": 1}, "method": "One abrupt interface between two stoichiometric slabs in vacuum, at 0 K, with the film strained to the substrate. Indices are on the axes of each space group's standard setting. Each crystal was relaxed beforehand in r²SCAN+rVV10 in VASP. The learned potential PET-MAD ranked its faces and endings, and with D3 chose the arrangement, and but for magnetic metals and some other magnets set the film's thinning and inner displacements and each slab's far face, which DFT holds as they are. r²SCAN+rVV10 in our DFT code (PAW, 480 eV, dipole correction) relaxed up to 6 Å on each side of the interface, and the same atoms of each slab alone, for up to three pairs of endings. The values are those of the pair with the highest work of separation less the cost of its two cuts, which is the potential's less what the bare slabs gain in DFT. Band edges are those of the unstrained bulk crystals in HSE06, plus any spin–orbit shift from r²SCAN in VASP, lined up by the atoms' potentials in each slab's middle, and followed to the interface along any field there.", "check_against_measurements": {"summary": "The valence offsets were compared with published measurements on 103 pairs, whatever face was measured, and the conduction offsets on 40, many of them derived from measured gaps. They were 0.91 and 0.93 eV off (root mean square). Half of the valence offsets were within 0.38 eV, but 19 missed by over 1 eV, and the worst by 3.9 eV. Sorted afterwards, those with a face that is said to be made neutral by a partly filled plane, or with a warning of a field, did no better than predicting no change, and those with a gap of over 6 eV were about 1.2 eV off. The work and the dipole are unchecked. About a fifth of the library was added after this comparison: most of its magnets, ordered alloys and semimetals, every crystal of over 24 atoms, and those with Pr, Nd or a noble gas.", "properties": {"valence offset": {"bar": "missed, with a mean error in a change of 0.92 eV, against a bar of 0.35 and 1.76 for predicting no change", "least_change_taken_as_resolved": "0.95 eV"}, "conduction offset": {"bar": "missed, with a mean error in a change of 0.70 eV, against a bar of 0.35 and 1.42 for predicting no change", "least_change_taken_as_resolved": "0.95 eV"}}}, "warnings": ["Nothing tests how far the two crystals would react in time, or whether this interface could be grown. Other faces, endings or oxygen contents can give very different values."], "substrate": {"formula": "BN", "space_group": "P6_3/mmc", "lattice_lengths_A": [2.502, 2.502, 6.471], "face": "(0001)", "cells_in_the_ending": 1, "outer_planes_before_relaxing": "BN, BN at 3.2 Å", "on_the_relaxed_bare_face": "each element's outermost atom lies at a depth of 0.0 Å for B and 0.0 Å for N", "hse06_gap_eV": 5.52, "r2scan_rvv10_gap_without_spin_orbit_coupling_eV": 4.72, "spin_orbit_coupling_included": false, "bare_ionisation_energy_eV": 6.59, "bare_electron_affinity_eV": 1.07}, "film": {"formula": "Mg3Sb2", "space_group": "P-3m1", "lattice_lengths_A": [4.559, 4.559, 7.203], "face": "(10-11)", "cells_in_the_ending": 1, "outer_planes_before_relaxing": "Mg, Sb at 0.7 Å, Mg at 1.0 Å, Sb at 1.4 Å", "on_the_relaxed_bare_face": "each element's outermost atom lies at a depth of 0.0 Å for Mg and 0.4 Å for Sb", "note": "The lattice lengths are the unstrained crystal's, and the bare levels the strained film's.", "hse06_gap_eV": 0.52, "r2scan_rvv10_gap_without_spin_orbit_coupling_eV": 0.54, "spin_orbit_coupling_included": true, "bare_ionisation_energy_eV": 3.77, "bare_electron_affinity_eV": 3.26}, "fit": "2 cells of Mg₃Sb₂(10-11) on 14 of BN(0001), with [2-1-1-3] along [01-10], in 75.9 Å² and 238 atoms; the film is strained by +2.7% and −1.3% in the plane and −0.2% along its normal", "values": {"valence_offset_eV": 3.59, "conduction_offset_eV": -1.41, "work_of_separation_J_per_m2": 0.31, "shortest_distance_across_A": 2.61, "interface_dipole_eV": 0.78, "alignment": "straddling (type I), with the lower conduction edge in Mg₃Sb₂ and the higher valence edge in Mg₃Sb₂"}, "standard_errors": {}, "definitions": {"valence_offset_eV": "The film's valence edge less the substrate's.", "conduction_offset_eV": "The film's conduction edge less the substrate's.", "work_of_separation_J_per_m2": "The energy to part the interface into two relaxed slabs, with the film still strained.", "shortest_distance_across_A": "The shortest distance between an atom of the substrate and one of the film.", "interface_dipole_eV": "How far joining raises the film's levels against the substrate's, from where a common vacuum level puts them."}, "search": ["the learned potential PET-MAD, with D3's dispersion, relaxed 32 placings, and has a work of separation of 0.29 J/m² for this one", "BN ends, before relaxing and in one cell of its face, in BN, BN at 3.2 Å", "Mg₃Sb₂ ends, before relaxing and in one cell of its face, in Mg, Sb at 0.7 Å, Mg at 1.0 Å, Sb at 1.4 Å"], "other_endings": [], "bonding": "shortest distance across 2.61 Å (Mg–N, the film's atom first); contacts within 1.17 times their covalent radii and 0.7 Å of both atoms' shortest: none", "structure": {"cell_A": [[-7.507, -4.334, 0.0], [2.502, -8.668, 0.0], [0.0, 0.0, 56.0]], "symbols": "B N B N B N B N B N B N B N B N B N B N B N B N B N B N B N B N B N B N B N B N B N B N B N B N B N B N B N B N B N B N B N B N B N B N B N B N B N B N B N B N B N B N B N B N B N B N B N B N B N B N B N B N B N B N B N B N B N B N B N B N B N B N B N B N B N B N B N B N B N B N B N B N B N B N B N B N B N B N B N B N B N B N B N B N Mg Sb Mg Sb Mg Mg Sb Mg Sb Mg Mg Sb Mg Sb Mg Mg Sb Mg Sb Mg Mg Sb Mg Sb Mg Mg Sb Mg Sb Mg Mg Sb Mg Sb Mg Mg Sb Mg Sb Mg Mg Sb Mg Sb Mg Mg Sb Mg Sb Mg Mg Sb Mg Sb Mg Mg Sb Mg Sb Mg Mg Sb Mg Sb Mg Mg Sb Mg Sb Mg", "substrate_atoms": 168, "positions_from_the_learned_potential_A": [[-3.74, -9.39, 7.03], [-2.49, -10.11, 7.03], [-2.51, -10.12, 10.35], [-3.76, -9.4, 10.35], [-3.75, -9.39, 13.72], [-2.5, -10.11, 13.72], [-2.5, -10.11, 16.95], [-3.75, -9.39, 16.95], [-3.76, -9.4, 20.31], [-2.51, -10.12, 20.31], [-2.53, -10.14, 23.68], [-3.78, -9.41, 23.65], [-4.99, -7.22, 7.03], [-3.74, -7.95, 7.03], [-3.76, -7.96, 10.35], [-5.01, -7.23, 10.35], [-5.0, -7.22, 13.72], [-3.75, -7.95, 13.72], [-3.75, -7.95, 16.95], [-5.0, -7.22, 16.95], [-5.01, -7.23, 20.3], [-3.75, -7.95, 20.31], [-3.78, -7.97, 23.64], [-5.03, -7.24, 23.58], [-6.24, -5.06, 7.03], [-4.99, -5.78, 7.03], [-5.01, -5.79, 10.35], [-6.27, -5.07, 10.35], [-6.26, -5.06, 13.72], [-5.0, -5.78, 13.72], [-5.0, -5.78, 16.95], [-6.26, -5.06, 16.95], [-6.26, -5.06, 20.3], [-5.01, -5.78, 20.3], [-5.03, -5.8, 23.61], [-6.28, -5.08, 23.62], [-2.49, -7.22, 7.03], [-1.23, -7.95, 7.03], [-1.26, -7.96, 10.35], [-2.51, -7.23, 10.35], [-2.5, -7.22, 13.72], [-1.25, -7.95, 13.72], [-1.25, -7.95, 16.95], [-2.5, -7.22, 16.95], [-2.51, -7.23, 20.31], [-1.25, -7.95, 20.32], [-1.29, -7.97, 23.73], [-2.53, -7.25, 23.68], [-3.74, -5.06, 7.03], [-2.49, -5.78, 7.03], [-2.51, -5.79, 10.35], [-3.76, -5.07, 10.35], [-3.75, -5.06, 13.72], [-2.5, -5.78, 13.72], [-2.5, -5.78, 16.95], [-3.75, -5.06, 16.95], [-3.76, -5.06, 20.31], [-2.5, -5.79, 20.31], [-2.54, -5.8, 23.68], [-3.78, -5.08, 23.65], [-4.99, -2.89, 7.03], [-3.74, -3.61, 7.03], [-3.76, -3.62, 10.35], [-5.01, -2.9, 10.35], [-5.0, -2.89, 13.72], [-3.75, -3.61, 13.72], [-3.75, -3.61, 16.95], [-5.0, -2.89, 16.95], [-5.0, -2.9, 20.31], [-3.75, -3.62, 20.31], [-3.79, -3.63, 23.68], [-5.04, -2.91, 23.66], [0.02, -7.22, 7.03], [1.27, -7.95, 7.03], [1.24, -7.96, 10.35], [-0.01, -7.23, 10.35], [-0.0, -7.22, 13.72], [1.25, -7.95, 13.72], [1.25, -7.95, 16.95], [-0.0, -7.22, 16.95], [-0.0, -7.23, 20.31], [1.25, -7.95, 20.31], [1.23, -7.95, 23.76], [-0.03, -7.25, 23.73], [-1.23, -5.06, 7.03], [0.02, -5.78, 7.03], [-0.01, -5.79, 10.35], [-1.26, -5.07, 10.35], [-1.25, -5.06, 13.72], [-0.0, -5.78, 13.72], [-0.0, -5.78, 16.95], [-1.25, -5.06, 16.95], [-1.26, -5.06, 20.31], [-0.0, -5.78, 20.32], [-0.03, -5.8, 23.68], [-1.28, -5.07, 23.66], [-2.49, -2.89, 7.03], [-1.23, -3.61, 7.03], [-1.26, -3.62, 10.35], [-2.51, -2.9, 10.35], [-2.5, -2.89, 13.72], [-1.25, -3.61, 13.72], [-1.25, -3.61, 16.95], [-2.5, -2.89, 16.95], [-2.5, -2.9, 20.31], [-1.25, -3.62, 20.31], [-1.28, -3.63, 23.66], [-2.53, -2.91, 23.71], [-1.23, -9.39, 7.03], [-2.49, -1.44, 7.03], [-2.51, -1.45, 10.35], [-1.26, -9.4, 10.35], [-1.25, -9.39, 13.72], [-0.0, -10.11, 13.72], [-0.0, -10.11, 16.95], [-1.25, -9.39, 16.95], [-1.25, -9.4, 20.31], [-2.5, -1.45, 20.32], [-2.54, -1.47, 23.8], [-1.28, -9.41, 23.73], [1.27, -5.06, 7.03], [-4.99, -10.11, 7.03], [-5.01, -10.12, 10.35], [1.24, -5.07, 10.35], [1.25, -5.06, 13.72], [-5.0, -10.11, 13.72], [-5.0, -10.11, 16.95], [1.25, -5.06, 16.95], [1.25, -5.06, 20.31], [-5.01, -10.12, 20.31], [-5.03, -10.14, 23.65], [1.22, -5.08, 23.72], [0.02, -2.89, 7.03], [-6.24, -7.95, 7.03], [-6.27, -7.96, 10.35], [-0.01, -2.9, 10.35], [-0.0, -2.89, 13.72], [-6.26, -7.95, 13.72], [-6.26, -7.95, 16.95], [-0.0, -2.89, 16.95], [-0.0, -2.9, 20.31], [-6.26, -7.95, 20.31], [-6.28, -7.96, 23.63], [-0.03, -2.91, 23.61], [-1.23, -0.72, 7.03], [0.02, -1.44, 7.03], [-0.01, -1.45, 10.35], [-1.26, -0.73, 10.35], [-1.25, -0.72, 13.72], [-0.0, -1.44, 13.72], [-0.0, -1.44, 16.95], [-1.25, -0.72, 16.95], [-1.25, -0.73, 20.31], [-0.0, -1.45, 20.31], [-0.01, -1.47, 23.7], [-1.27, -0.75, 23.95], [-4.99, -11.56, 7.03], [-6.24, -3.61, 7.03], [-6.27, -3.62, 10.35], [-5.01, -11.57, 10.35], [-5.0, -11.56, 13.72], [-3.75, -12.28, 13.72], [-3.75, -12.28, 16.95], [-5.0, -11.56, 16.95], [-5.01, -11.56, 20.31], [-6.26, -3.62, 20.31], [-6.28, -3.63, 23.63], [-5.04, -11.58, 23.6], [-6.33, -4.72, 48.97], [0.3, -2.99, 48.61], [0.09, -9.98, 47.92], [-3.76, -4.0, 47.97], [-4.58, -6.58, 47.12], [0.01, -3.01, 45.79], [-2.14, -1.28, 45.06], [-3.63, -3.97, 44.84], [-5.02, -6.64, 44.35], [-7.15, -4.91, 43.68], [-0.03, -10.02, 42.3], [-3.4, -3.96, 41.63], [-4.84, -6.63, 41.26], [-0.02, -0.64, 40.89], [-0.9, -3.25, 40.23], [-3.79, -4.02, 38.85], [-4.66, -6.63, 38.18], [0.16, -0.63, 37.81], [-1.27, -3.31, 37.44], [-0.9, -10.25, 36.78], [-5.04, -6.69, 35.39], [-7.16, -4.96, 34.72], [-1.09, -3.3, 34.36], [-1.28, -10.31, 33.99], [-4.65, -4.25, 33.32], [-0.04, -0.69, 31.94], [-0.93, -3.28, 31.29], [-1.02, -10.31, 30.69], [-5.03, -4.32, 30.59], [-5.95, -6.92, 29.85], [-1.28, -3.28, 28.45], [-0.93, -10.27, 27.59], [-4.72, -4.35, 27.76], [-6.23, -6.85, 27.06], [-0.93, -0.85, 26.38], [-5.08, -9.06, 48.97], [1.55, -7.32, 48.61], [-1.16, -5.64, 47.92], [-2.51, -8.33, 47.97], [-3.33, -10.92, 47.12], [1.26, -7.34, 45.79], [-0.89, -5.61, 45.06], [-2.38, -8.31, 44.84], [-3.77, -10.98, 44.35], [-5.9, -9.25, 43.68], [-1.28, -5.69, 42.3], [-2.15, -8.29, 41.63], [-3.59, -10.97, 41.26], [1.23, -4.98, 40.89], [0.36, -7.58, 40.23], [-2.53, -8.35, 38.85], [-3.41, -10.96, 38.18], [1.41, -4.97, 37.81], [-0.02, -7.64, 37.44], [-2.15, -5.91, 36.78], [-3.79, -11.02, 35.39], [-5.91, -9.29, 34.72], [0.16, -7.64, 34.36], [-2.53, -5.98, 33.99], [-3.4, -8.58, 33.32], [1.21, -5.02, 31.94], [0.33, -7.62, 31.3], [-2.25, -5.96, 30.66], [-3.8, -8.64, 30.58], [-4.67, -11.26, 29.87], [0.01, -7.71, 28.47], [-2.08, -5.92, 27.6], [-3.42, -8.63, 27.77], [-4.84, -11.34, 27.08], [0.62, -5.17, 26.69]], "relaxed_positions_A": [[-3.74, -9.39, 7.03], [-2.49, -10.11, 7.03], [-2.51, -10.12, 10.35], [-3.76, -9.4, 10.35], [-3.75, -9.39, 13.72], [-2.5, -10.11, 13.72], [-2.5, -10.11, 16.95], [-3.75, -9.39, 16.95], [-3.76, -9.4, 20.28], [-2.51, -10.12, 20.28], [-2.51, -10.14, 23.62], [-3.76, -9.42, 23.59], [-4.99, -7.22, 7.03], [-3.74, -7.95, 7.03], [-3.76, -7.96, 10.35], [-5.01, -7.23, 10.35], [-5.0, -7.22, 13.72], [-3.75, -7.95, 13.72], [-3.75, -7.95, 16.95], [-5.0, -7.22, 16.95], [-5.01, -7.23, 20.28], [-3.76, -7.95, 20.28], [-3.76, -7.97, 23.58], [-5.01, -7.25, 23.53], [-6.24, -5.06, 7.03], [-4.99, -5.78, 7.03], [-5.01, -5.79, 10.35], [-6.27, -5.07, 10.35], [-6.26, -5.06, 13.72], [-5.0, -5.78, 13.72], [-5.0, -5.78, 16.95], [-6.26, -5.06, 16.95], [-6.26, -5.06, 20.28], [-5.01, -5.79, 20.28], [-5.01, -5.81, 23.57], [-6.27, -5.08, 23.56], [-2.49, -7.22, 7.03], [-1.23, -7.95, 7.03], [-1.26, -7.96, 10.35], [-2.51, -7.23, 10.35], [-2.5, -7.22, 13.72], [-1.25, -7.95, 13.72], [-1.25, -7.95, 16.95], [-2.5, -7.22, 16.95], [-2.51, -7.23, 20.28], [-1.26, -7.95, 20.29], [-1.26, -7.97, 23.64], [-2.51, -7.25, 23.61], [-3.74, -5.06, 7.03], [-2.49, -5.78, 7.03], [-2.51, -5.79, 10.35], [-3.76, -5.07, 10.35], [-3.75, -5.06, 13.72], [-2.5, -5.78, 13.72], [-2.5, -5.78, 16.95], [-3.75, -5.06, 16.95], [-3.76, -5.06, 20.28], [-2.51, -5.79, 20.28], [-2.51, -5.81, 23.61], [-3.76, -5.08, 23.6], [-4.99, -2.89, 7.03], [-3.74, -3.61, 7.03], [-3.76, -3.62, 10.35], [-5.01, -2.9, 10.35], [-5.0, -2.89, 13.72], [-3.75, -3.61, 13.72], [-3.75, -3.61, 16.95], [-5.0, -2.89, 16.95], [-5.01, -2.9, 20.28], [-3.76, -3.62, 20.28], [-3.76, -3.64, 23.62], [-5.01, -2.91, 23.6], [0.02, -7.22, 7.03], [1.27, -7.95, 7.03], [1.24, -7.96, 10.35], [-0.01, -7.23, 10.35], [0.0, -7.22, 13.72], [1.25, -7.95, 13.72], [1.25, -7.95, 16.95], [0.0, -7.22, 16.95], [-0.0, -7.23, 20.28], [1.25, -7.95, 20.28], [1.25, -7.96, 23.66], [-0.01, -7.25, 23.63], [-1.23, -5.06, 7.03], [0.02, -5.78, 7.03], [-0.01, -5.79, 10.35], [-1.26, -5.07, 10.35], [-1.25, -5.06, 13.72], [0.0, -5.78, 13.72], [0.0, -5.78, 16.95], [-1.25, -5.06, 16.95], [-1.26, -5.06, 20.28], [-0.0, -5.79, 20.28], [-0.01, -5.8, 23.59], [-1.26, -5.08, 23.59], [-2.49, -2.89, 7.03], [-1.23, -3.61, 7.03], [-1.26, -3.62, 10.35], [-2.51, -2.9, 10.35], [-2.5, -2.89, 13.72], [-1.25, -3.61, 13.72], [-1.25, -3.61, 16.95], [-2.5, -2.89, 16.95], [-2.51, -2.9, 20.29], [-1.26, -3.62, 20.28], [-1.26, -3.64, 23.59], [-2.51, -2.91, 23.63], [-1.23, -9.39, 7.03], [-2.49, -1.44, 7.03], [-2.51, -1.45, 10.35], [-1.26, -9.4, 10.35], [-1.25, -9.39, 13.72], [0.0, -10.11, 13.72], [0.0, -10.11, 16.95], [-1.25, -9.39, 16.95], [-1.26, -9.4, 20.29], [-2.51, -1.45, 20.29], [-2.52, -1.48, 23.7], [-1.26, -9.42, 23.64], [1.27, -5.06, 7.03], [-4.99, -10.11, 7.03], [-5.01, -10.12, 10.35], [1.24, -5.07, 10.35], [1.25, -5.06, 13.72], [-5.0, -10.11, 13.72], [-5.0, -10.11, 16.95], [1.25, -5.06, 16.95], [1.25, -5.06, 20.28], [-5.01, -10.12, 20.28], [-5.01, -10.14, 23.58], [1.24, -5.08, 23.61], [0.02, -2.89, 7.03], [-6.24, -7.95, 7.03], [-6.27, -7.96, 10.35], [-0.01, -2.9, 10.35], [0.0, -2.89, 13.72], [-6.26, -7.95, 13.72], [-6.26, -7.95, 16.95], [0.0, -2.89, 16.95], [-0.0, -2.9, 20.28], [-6.26, -7.95, 20.28], [-6.26, -7.97, 23.56], [-0.01, -2.91, 23.54], [-1.23, -0.72, 7.03], [0.02, -1.44, 7.03], [-0.01, -1.45, 10.35], [-1.26, -0.73, 10.35], [-1.25, -0.72, 13.72], [0.0, -1.44, 13.72], [0.0, -1.44, 16.95], [-1.25, -0.72, 16.95], [-1.26, -0.73, 20.28], [-0.0, -1.45, 20.28], [0.0, -1.48, 23.62], [-1.25, -0.75, 23.81], [-4.99, -11.56, 7.03], [-6.24, -3.61, 7.03], [-6.27, -3.62, 10.35], [-5.01, -11.57, 10.35], [-5.0, -11.56, 13.72], [-3.75, -12.28, 13.72], [-3.75, -12.28, 16.95], [-5.0, -11.56, 16.95], [-5.01, -11.57, 20.28], [-6.26, -3.62, 20.28], [-6.26, -3.63, 23.57], [-5.02, -11.58, 23.53], [-6.33, -4.71, 49.03], [0.3, -2.97, 48.67], [0.09, -9.96, 47.97], [-3.75, -3.98, 48.02], [-4.57, -6.57, 47.18], [0.02, -2.99, 45.85], [-2.13, -1.26, 45.11], [-3.63, -3.96, 44.9], [-5.02, -6.63, 44.41], [-7.14, -4.9, 43.74], [-0.02, -10.01, 42.36], [-3.4, -3.94, 41.69], [-4.83, -6.62, 41.32], [-0.02, -0.63, 40.95], [-0.89, -3.23, 40.29], [-3.78, -4.0, 38.9], [-4.65, -6.61, 38.24], [0.17, -0.62, 37.87], [-1.27, -3.29, 37.5], [-0.89, -10.23, 36.83], [-5.03, -6.67, 35.45], [-7.16, -4.94, 34.78], [-1.09, -3.29, 34.41], [-1.27, -10.3, 34.04], [-4.65, -4.23, 33.38], [-0.03, -0.67, 31.99], [-0.9, -3.25, 31.3], [-1.04, -10.29, 30.83], [-5.02, -4.31, 30.63], [-5.93, -6.9, 29.88], [-1.34, -3.28, 28.5], [-0.93, -10.25, 27.57], [-4.72, -4.31, 27.78], [-6.26, -6.86, 27.09], [-0.93, -0.85, 26.4], [-5.08, -9.04, 49.03], [1.55, -7.31, 48.67], [-1.16, -5.63, 47.97], [-2.5, -8.32, 48.02], [-3.32, -10.9, 47.18], [1.27, -7.32, 45.85], [-0.88, -5.59, 45.11], [-2.38, -8.29, 44.9], [-3.77, -10.96, 44.41], [-5.89, -9.23, 43.74], [-1.28, -5.67, 42.36], [-2.15, -8.28, 41.69], [-3.58, -10.95, 41.32], [1.24, -4.96, 40.95], [0.36, -7.56, 40.29], [-2.53, -8.34, 38.9], [-3.4, -10.94, 38.24], [1.42, -4.95, 37.87], [-0.02, -7.63, 37.5], [-2.14, -5.9, 36.83], [-3.78, -11.01, 35.45], [-5.91, -9.28, 34.78], [0.17, -7.62, 34.41], [-2.52, -5.96, 34.04], [-3.4, -8.56, 33.38], [1.22, -5.01, 31.99], [0.35, -7.6, 31.32], [-2.26, -5.95, 30.77], [-3.79, -8.64, 30.62], [-4.67, -11.26, 29.9], [-0.04, -7.72, 28.52], [-2.09, -5.91, 27.64], [-3.42, -8.64, 27.77], [-4.92, -11.33, 27.12], [0.53, -5.17, 26.72]], "largest_force_eV_per_A": 0.05}, "run_times": ["structure search with the learned potential PET-MAD and D3 (238 atoms): 898 s on 16 vCPUs (Intel Xeon).", "r²SCAN+rVV10 potentials and edges of a bulk crystal in our DFT code, 2 runs (4 to 5 atoms): 3 to 9 s each on 16 vCPUs (AMD EPYC).", "HSE06 band edges of a bulk crystal in our DFT code, 2 runs (4 to 5 atoms): 4 to 8 s each on 16 vCPUs (AMD EPYC).", "r²SCAN+rVV10 relaxation of a slab in our DFT code, 3 runs (70 to 238 atoms): 76 to 537 s each on 16 vCPUs (Intel Xeon).", "r²SCAN+rVV10 single point of a slab in our DFT code, 3 runs (70 to 238 atoms): 131 to 850 s each on 16 vCPUs (Intel Xeon)."]}